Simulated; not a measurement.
{"material": "Fm-3m Ni(111) on P4₂/mnm CoF₂(110)", "family": "metals on semiconductors and insulators", "design": {"substrate": "CoF2", "film": "Ni", "fit": 1}, "method": "One abrupt interface between two stoichiometric slabs in vacuum, at 0 K, with the film strained to the substrate. Indices are on the axes of each space group's standard setting. Each crystal was relaxed beforehand in r²SCAN+rVV10 in VASP. The learned potential PET-MAD ranked its faces and endings, and with D3 chose the arrangement, and but for magnetic metals and some other magnets set the film's thinning and inner displacements and each slab's far face, which DFT holds as they are. r²SCAN+rVV10 in our DFT code (PAW, 480 eV, dipole correction) relaxed up to 6 Å on each side of the interface, and the same atoms of each slab alone, for up to three pairs of endings. The values are those of the pair with the highest work of separation less the cost of its two cuts, which is the potential's less what the bare slabs gain in DFT. Band edges are those of the unstrained bulk crystals in HSE06, plus any spin–orbit shift from r²SCAN in VASP, lined up by the atoms' potentials in each slab's middle, and followed to the interface along any field there.", "check_against_measurements": {"summary": "The barriers were compared with published measurements on 249 pairs, whatever face was measured and with a pair's two barriers related by its measured gap, and were 0.45 eV off for electrons and 0.53 for holes (root mean square), with the largest misses on wide gaps. Their differences between two substrates under one metal beat predicting none, though for electrons only narrowly without the gaps of over 5 eV, but those between two metals on one substrate didn't: they were 0.44 eV off against 0.38, though 70% of those measured at 0.2 eV or more had the right sign. The works were compared with those of 62 pairs, mostly from liquid drops on ceramics or glass and then raised by 28% (the median by which the solid metals' calculated surface energies exceed their liquids' measured surface tensions), and were 0.76 J/m² too high on average, most of all on nitrides, SiC and diamond, and their differences were worse than predicting none (1.04 against 0.54 J/m²). The dipole is unchecked. Where two metals' barriers were calculated to differ by 0.65 eV or more, the measured difference was typically a third of that, so a ranking of metals is the calculation's, and may not hold in real contacts. The 25 electron barriers that were calculated at 0.6 eV or less, with 1.5 eV or more for holes, were 0.5 eV too low on average. About a fifth of the library was added after this comparison: most of its magnets, ordered alloys and semimetals, every crystal of over 24 atoms, and those with Pr, Nd or a noble gas. Eleven electron barriers with those metals, seven of them Cr's, were then 0.77 eV off, or 0.43 without Cr on BN, which was 2.2 eV too low. Three more were stopped unfinished.", "properties": {"electron barrier": {"bar": "missed, with an error in a change of substrate of 0.63 eV, against a bar of 0.40 and 1.31 for predicting no change", "least_change_taken_as_resolved": "0.65 eV"}, "hole barrier": {"bar": "missed, with an error in a change of substrate of 0.80 eV, against a bar of 0.40 and 1.71 for predicting no change", "least_change_taken_as_resolved": "0.8 eV"}}, "failed": {"a barrier's change between two metals on one substrate": "an error of 0.44 eV, against a bar of 0.40 and 0.38 for predicting no change", "work of separation": "an error in a change of 1.04 J/m², against a bar of 0.45 and 0.54 for predicting no change"}}, "known_limit": "Against measurements of liquid metals on crystals with a gap, this method's works of separation did worse than predicting no change. They are those of ideal, clean faces, and can be many times the measured ones, above all on diamond, SiC and nitrides.", "warnings": ["HSE06 can miss a magnet's gap by over 1 eV. It makes those of iron(III)'s and chromium(III)'s oxides too wide, and those of manganese(II)'s compounds too narrow.", "Only one relative direction of the two magnets' spins was tried.", "Nothing tests how far the two crystals would react in time, or whether this interface could be grown. Other faces, endings or oxygen contents can give very different values."], "caution": "Some of these results are doubtful; see the notes after them.", "substrate": {"formula": "CoF2", "space_group": "P4_2/mnm", "lattice_lengths_A": [4.632, 4.632, 3.179], "face": "(110)", "cells_in_the_ending": 1, "outer_planes_before_relaxing": "F, Co₂F₂ at 1.3 Å, F at 2.6 Å", "on_the_relaxed_bare_face": "each element's outermost atom lies at a depth of 0.0 Å for F and 1.1 Å for Co", "space_group_note": "The group is that without the spins. The cell was relaxed in a magnetic order of lower symmetry.", "hse06_gap_eV": 4.97, "r2scan_rvv10_gap_without_spin_orbit_coupling_eV": 1.71, "spin_orbit_coupling_included": false, "bare_ionisation_energy_eV": 7.99, "bare_electron_affinity_eV": 3.02}, "film": {"formula": "Ni", "space_group": "Fm-3m", "lattice_lengths_A": [3.469, 3.469, 3.469], "face": "(111)", "cells_in_the_ending": 1, "outer_planes_before_relaxing": "Ni, Ni at 2.0 Å", "note": "The lattice lengths are the unstrained crystal's, and the bare levels the strained film's.", "bare_work_function_eV": 4.98}, "fit": "12 cells of Ni(111) on 3 of CoF₂(110), with [10-1] along [1-11], in 62.5 Å² and 180 atoms; the film is strained by +4.2% and −4.2% in the plane and +0.0% along its normal", "values": {"electron_barrier_eV": 2.7, "hole_barrier_eV": 2.27, "work_of_separation_J_per_m2": 0.98, "shortest_distance_across_A": 1.94, "interface_dipole_eV": -0.74}, "standard_errors": {}, "definitions": {"electron_barrier_eV": "The substrate's conduction edge less the Fermi level.", "hole_barrier_eV": "The Fermi level less the substrate's valence edge.", "work_of_separation_J_per_m2": "The energy to part the interface into two relaxed slabs, with the film still strained.", "shortest_distance_across_A": "The shortest distance between an atom of the substrate and one of the film.", "interface_dipole_eV": "How far joining raises the film's levels against the substrate's, from where a common vacuum level puts them."}, "search": ["the learned potential PET-MAD, with D3's dispersion, relaxed 32 placings, and has a work of separation of 0.96 J/m² for this one", "CoF₂ ends, before relaxing and in one cell of its face, in F, Co₂F₂ at 1.3 Å, F at 2.6 Å", "the potential has no spin, and was given Zn in place of Co", "in the search, ferromagnetic Ni kept its bulk's structure throughout"], "other_endings": [], "bonding": "shortest distance across 1.94 Å (Ni–F, the film's atom first); contacts within 1.17 times their covalent radii and 0.7 Å of both atoms' shortest: Ni–F 4.8 per nm² at 1.94–2.03 Å, Ni–Co 3.2 per nm² at 2.90–2.91 Å", "magnetism": ["bulk CoF₂ is antiferromagnetic, with 2.7 µB on Co, which came lowest from 7 collinear starts in VASP's r²SCAN before it was relaxed; longer and non-collinear orders weren't tried, and the real crystal's may differ", "in our DFT code's spheres, which differ from VASP's, its magnetic atoms nearest the interface have 2.5 to 2.6 µB on Co, against 2.6 µB on Co at the bare face; inside the slab they have 2.6 µB on Co", "CoF₂'s cells are counted as magnetic ones, and its slab's moments needn't cancel", "with spins started as in the bulk, the joined cell has 53.5 µB, and its parts 54.1"], "moments_of_the_structures_atoms_bohr_magnetons": [-0.09, 2.55, -2.56, 0.04, 0.04, -0.0, -0.01, 2.58, -2.58, 0.02, 0.02, -0.03, -0.03, 2.58, -2.58, 0.02, 0.02, -0.02, -0.02, 2.58, -2.58, 0.02, 0.02, -0.02, -0.02, 2.56, -2.58, 0.03, 0.03, -0.03, -0.03, 2.51, -2.58, 0.01, 0.01, -0.04, -0.09, 2.55, -2.56, 0.04, 0.04, -0.0, -0.01, 2.58, -2.58, 0.02, 0.02, -0.03, -0.03, 2.58, -2.58, 0.02, 0.02, -0.02, -0.02, 2.58, -2.58, 0.02, 0.02, -0.02, -0.02, 2.55, -2.58, 0.02, 0.02, -0.04, -0.02, 2.51, -2.58, 0.02, 0.02, -0.05, -0.09, 2.55, -2.56, 0.04, 0.04, -0.0, -0.01, 2.58, -2.58, 0.02, 0.02, -0.03, -0.03, 2.58, -2.58, 0.02, 0.02, -0.02, -0.02, 2.58, -2.58, 0.02, 0.02, -0.02, -0.02, 2.55, -2.58, 0.02, 0.02, -0.03, -0.03, 2.51, -2.58, 0.02, 0.02, -0.04, 0.85, 0.83, 0.78, 0.78, 0.81, 0.84, 0.85, 0.85, 0.78, 0.78, 0.84, 0.91, 0.86, 0.85, 0.78, 0.79, 0.83, 0.79, 0.85, 0.84, 0.78, 0.78, 0.83, 0.85, 0.85, 0.84, 0.78, 0.77, 0.86, 0.83, 0.86, 0.83, 0.78, 0.78, 0.78, 0.78, 0.85, 0.84, 0.77, 0.78, 0.83, 0.87, 0.86, 0.84, 0.78, 0.77, 0.85, 0.76, 0.85, 0.84, 0.78, 0.79, 0.83, 0.91, 0.86, 0.84, 0.78, 0.78, 0.85, 0.86, 0.85, 0.84, 0.78, 0.78, 0.81, 0.78, 0.86, 0.84, 0.78, 0.79, 0.82, 0.92], "structure": {"cell_A": [[3.179, 6.55, 0.0], [-6.358, 6.55, 0.0], [0.0, 0.0, 44.8]], "symbols": "F Co Co F F F F Co Co F F F F Co Co F F F F Co Co F F F F Co Co F F F F Co Co F F F F Co Co F F F F Co Co F F F F Co Co F F F F Co Co F F F F Co Co F F F F Co Co F F F F Co Co F F F F Co Co F F F F Co Co F F F F Co Co F F F F Co Co F F F F Co Co F F F Ni Ni Ni Ni Ni Ni Ni Ni Ni Ni Ni Ni Ni Ni Ni Ni Ni Ni Ni Ni Ni Ni Ni Ni Ni Ni Ni Ni Ni Ni Ni Ni Ni Ni Ni Ni Ni Ni Ni Ni Ni Ni Ni Ni Ni Ni Ni Ni Ni Ni Ni Ni Ni Ni Ni Ni Ni Ni Ni Ni Ni Ni Ni Ni Ni Ni Ni Ni Ni Ni Ni Ni", "substrate_atoms": 108, "positions_from_the_learned_potential_A": [[-3.17, 6.55, 7.04], [-3.18, 9.83, 8.4], [-1.58, 6.55, 8.16], [-1.59, 8.62, 8.19], [-1.59, 11.04, 8.21], [-3.18, 6.56, 9.6], [-3.18, 9.82, 10.36], [-3.18, 6.55, 11.59], [-1.59, 9.82, 11.67], [-4.77, 5.26, 11.63], [-1.59, 7.84, 11.63], [-3.18, 9.83, 12.92], [-3.18, 6.55, 13.62], [-3.18, 9.83, 14.91], [-1.59, 6.55, 14.91], [-1.59, 8.54, 14.91], [-1.59, 11.11, 14.91], [-3.18, 6.55, 16.2], [-3.18, 9.83, 16.9], [-3.18, 6.55, 18.19], [-1.59, 9.83, 18.19], [-4.77, 5.26, 18.19], [-1.59, 7.84, 18.19], [-3.18, 9.83, 19.47], [-3.18, 6.55, 20.17], [-3.18, 9.83, 21.4], [-1.6, 6.55, 21.49], [-1.59, 8.53, 21.51], [-1.59, 11.12, 21.5], [-3.18, 6.55, 22.89], [-3.16, 9.84, 23.4], [-3.18, 6.55, 24.93], [-1.59, 9.83, 24.65], [-4.77, 5.26, 24.89], [-1.59, 7.84, 24.87], [-3.26, 9.81, 25.89], [-3.17, 13.1, 7.04], [0.0, 3.28, 8.4], [-4.76, 6.55, 8.16], [-4.76, 8.62, 8.19], [1.59, 4.49, 8.21], [0.0, 0.01, 9.6], [0.0, 3.27, 10.36], [3.18, 6.55, 11.59], [-4.77, 9.82, 11.67], [1.59, 5.26, 11.63], [-4.77, 7.84, 11.63], [-0.0, 3.28, 12.92], [0.0, 0.0, 13.62], [-0.0, 3.28, 14.91], [-4.77, 6.55, 14.91], [-4.77, 8.54, 14.91], [1.59, 4.56, 14.91], [0.0, 0.0, 16.2], [-0.0, 3.28, 16.9], [0.0, 0.0, 18.19], [1.59, 3.28, 18.19], [1.59, 5.26, 18.19], [-4.77, 7.84, 18.19], [-0.0, 3.28, 19.47], [0.0, 0.0, 20.17], [-0.0, 3.27, 21.39], [-4.76, 6.55, 21.49], [-4.76, 8.53, 21.53], [1.59, 4.57, 21.52], [-3.18, 13.08, 22.85], [0.0, 3.28, 23.37], [-3.19, 13.08, 24.86], [1.58, 3.27, 24.56], [1.57, 5.28, 24.87], [-4.79, 7.8, 24.87], [-0.0, 3.27, 25.83], [0.0, 6.55, 7.04], [-3.18, 3.28, 8.4], [1.59, 6.55, 8.16], [-1.59, 2.07, 8.19], [-1.59, 4.49, 8.21], [0.0, 6.56, 9.6], [0.0, 9.82, 10.36], [-0.0, 6.55, 11.59], [-1.59, 3.27, 11.67], [-1.59, 5.26, 11.63], [1.59, 7.84, 11.63], [0.0, 9.83, 12.92], [-0.0, 6.55, 13.62], [0.0, 9.83, 14.91], [1.59, 6.55, 14.91], [-1.59, 1.99, 14.91], [-1.59, 4.56, 14.91], [-0.0, 6.55, 16.2], [0.0, 9.83, 16.9], [-0.0, 6.55, 18.19], [-1.59, 3.28, 18.19], [-1.59, 5.26, 18.19], [1.59, 7.84, 18.19], [0.0, 9.83, 19.47], [-0.0, 6.55, 20.17], [-0.01, 9.82, 21.4], [1.59, 6.55, 21.47], [-1.59, 1.98, 21.52], [-1.6, 4.57, 21.52], [-0.0, 6.55, 22.85], [-0.02, 9.83, 23.4], [0.01, 6.57, 24.86], [-1.58, 3.29, 24.56], [-1.57, 5.3, 24.89], [1.6, 7.82, 24.85], [-3.09, 3.26, 25.89], [0.97, 6.94, 37.76], [0.89, 8.39, 35.76], [-1.06, 1.11, 33.76], [0.97, 6.94, 31.75], [0.89, 8.39, 29.75], [-1.06, 1.11, 27.75], [-0.35, 9.12, 37.76], [-3.62, 4.02, 35.76], [-2.38, 3.3, 33.76], [-0.35, 9.12, 31.75], [-3.62, 4.02, 29.75], [-2.38, 3.3, 27.75], [-1.68, 11.3, 37.76], [-4.94, 6.21, 35.76], [-3.71, 5.48, 33.76], [-1.68, 11.3, 31.75], [-4.94, 6.21, 29.75], [-3.71, 5.48, 27.75], [0.18, 0.39, 37.76], [0.09, 1.84, 35.76], [-5.03, 7.66, 33.76], [0.18, 0.39, 31.75], [0.09, 1.84, 29.75], [-5.03, 7.66, 27.75], [-0.09, 4.75, 37.76], [-0.17, 6.21, 35.76], [1.06, 5.48, 33.76], [-0.09, 4.75, 31.75], [-0.17, 6.21, 29.75], [1.06, 5.48, 27.75], [-1.41, 6.94, 37.76], [-1.5, 8.39, 35.76], [-0.26, 7.66, 33.76], [-1.41, 6.94, 31.75], [-1.5, 8.39, 29.75], [-0.26, 7.66, 27.75], [-2.73, 9.12, 37.76], [-2.82, 10.57, 35.76], [-1.59, 9.85, 33.76], [-2.73, 9.12, 31.75], [-2.82, 10.57, 29.75], [-1.59, 9.85, 27.75], [2.3, 4.75, 37.76], [2.21, 6.21, 35.76], [-2.91, 12.03, 33.76], [2.3, 4.75, 31.75], [2.21, 6.21, 29.75], [-2.91, 12.03, 27.75], [-1.15, 2.57, 37.76], [-1.23, 4.02, 35.76], [0.0, 3.3, 33.76], [-1.15, 2.57, 31.75], [-1.23, 4.02, 29.75], [0.0, 3.3, 27.75], [-2.47, 4.75, 37.76], [-2.56, 6.21, 35.76], [-1.32, 5.48, 33.76], [-2.47, 4.75, 31.75], [-2.56, 6.21, 29.75], [-1.32, 5.48, 27.75], [-3.79, 6.94, 37.76], [-3.88, 8.39, 35.76], [-2.65, 7.66, 33.76], [-3.79, 6.94, 31.75], [-3.88, 8.39, 29.75], [-2.65, 7.66, 27.75], [1.24, 2.57, 37.76], [1.15, 4.02, 35.76], [-3.97, 9.85, 33.76], [1.24, 2.57, 31.75], [1.15, 4.02, 29.75], [-3.97, 9.85, 27.75]], "relaxed_positions_A": [[-3.17, 6.55, 7.04], [-3.18, 9.83, 8.4], [-1.58, 6.55, 8.16], [-1.59, 8.62, 8.19], [-1.59, 11.04, 8.21], [-3.18, 6.56, 9.6], [-3.18, 9.82, 10.36], [-3.18, 6.55, 11.59], [-1.59, 9.82, 11.67], [-4.77, 5.26, 11.63], [-1.59, 7.84, 11.63], [-3.18, 9.83, 12.92], [-3.18, 6.55, 13.62], [-3.18, 9.83, 14.91], [-1.59, 6.55, 14.91], [-1.59, 8.54, 14.91], [-1.59, 11.11, 14.91], [-3.18, 6.55, 16.2], [-3.18, 9.83, 16.9], [-3.18, 6.55, 18.19], [-1.59, 9.83, 18.19], [-4.77, 5.26, 18.19], [-1.59, 7.84, 18.19], [-3.18, 9.83, 19.47], [-3.18, 6.55, 20.17], [-3.17, 9.83, 21.42], [-1.59, 6.55, 21.54], [-1.59, 8.54, 21.45], [-1.59, 11.11, 21.44], [-3.18, 6.55, 22.86], [-3.16, 9.83, 23.38], [-3.18, 6.56, 25.01], [-1.59, 9.82, 24.64], [-4.76, 5.26, 24.84], [-1.6, 7.84, 24.8], [-3.24, 9.81, 25.85], [-3.17, 13.1, 7.04], [0.0, 3.28, 8.4], [-4.76, 6.55, 8.16], [-4.76, 8.62, 8.19], [1.59, 4.49, 8.21], [0.0, 0.01, 9.6], [0.0, 3.27, 10.36], [3.18, 6.55, 11.59], [-4.77, 9.82, 11.67], [1.59, 5.26, 11.63], [-4.77, 7.84, 11.63], [0.0, 3.28, 12.92], [0.0, 0.0, 13.62], [0.0, 3.28, 14.91], [-4.77, 6.55, 14.91], [-4.77, 8.54, 14.91], [1.59, 4.56, 14.91], [0.0, 0.0, 16.2], [0.0, 3.28, 16.9], [0.0, 0.0, 18.19], [1.59, 3.28, 18.19], [1.59, 5.26, 18.19], [-4.77, 7.84, 18.19], [0.0, 3.28, 19.47], [0.0, 0.0, 20.17], [0.0, 3.27, 21.4], [-4.77, 6.55, 21.54], [-4.76, 8.54, 21.46], [1.59, 4.56, 21.45], [-3.18, 13.08, 22.86], [-0.0, 3.29, 23.34], [-3.18, 13.08, 25.02], [1.58, 3.27, 24.56], [1.57, 5.27, 24.83], [-4.78, 7.81, 24.84], [-0.01, 3.26, 25.77], [0.0, 6.55, 7.04], [-3.18, 3.28, 8.4], [1.59, 6.55, 8.16], [-1.59, 2.07, 8.19], [-1.59, 4.49, 8.21], [0.0, 6.56, 9.6], [0.0, 9.82, 10.36], [-0.0, 6.55, 11.59], [-1.59, 3.27, 11.67], [-1.59, 5.26, 11.63], [1.59, 7.84, 11.63], [0.0, 9.83, 12.92], [0.0, 6.55, 13.62], [0.0, 9.83, 14.91], [1.59, 6.55, 14.91], [-1.59, 1.99, 14.91], [-1.59, 4.56, 14.91], [0.0, 6.55, 16.2], [0.0, 9.83, 16.9], [0.0, 6.55, 18.19], [-1.59, 3.28, 18.19], [-1.59, 5.26, 18.19], [1.59, 7.84, 18.19], [0.0, 9.83, 19.47], [0.0, 6.55, 20.17], [-0.0, 9.82, 21.41], [1.59, 6.55, 21.54], [-1.59, 1.99, 21.46], [-1.59, 4.56, 21.45], [-0.0, 6.55, 22.86], [-0.03, 9.84, 23.37], [-0.0, 6.57, 24.99], [-1.59, 3.28, 24.55], [-1.59, 5.28, 24.87], [1.6, 7.82, 24.81], [-3.12, 3.24, 25.83], [1.08, 7.04, 37.69], [0.99, 8.49, 35.69], [-0.95, 1.22, 33.69], [1.02, 6.98, 31.69], [0.89, 8.37, 29.68], [-1.1, 1.04, 27.69], [-0.25, 9.22, 37.69], [-3.51, 4.13, 35.69], [-2.28, 3.4, 33.69], [-0.29, 9.17, 31.7], [-3.62, 4.02, 29.72], [-2.47, 3.25, 27.73], [-1.57, 11.4, 37.69], [-4.84, 6.31, 35.69], [-3.6, 5.58, 33.69], [-1.62, 11.36, 31.7], [-4.95, 6.21, 29.72], [-3.77, 5.46, 27.73], [0.28, 0.49, 37.69], [0.19, 1.94, 35.69], [-4.93, 7.77, 33.69], [0.22, 0.44, 31.69], [0.1, 1.82, 29.66], [-5.06, 7.6, 27.69], [0.02, 4.85, 37.69], [-0.07, 6.31, 35.69], [1.17, 5.58, 33.69], [-0.03, 4.8, 31.69], [-0.18, 6.18, 29.69], [1.0, 5.47, 27.7], [-1.31, 7.04, 37.69], [-1.4, 8.49, 35.69], [-0.16, 7.77, 33.69], [-1.36, 6.98, 31.69], [-1.49, 8.36, 29.71], [-0.3, 7.56, 27.71], [-2.63, 9.22, 37.69], [-2.72, 10.68, 35.69], [-1.48, 9.95, 33.69], [-2.68, 9.17, 31.7], [-2.83, 10.59, 29.73], [-1.65, 9.8, 27.83], [2.4, 4.85, 37.69], [2.31, 6.31, 35.69], [-2.81, 12.13, 33.69], [2.35, 4.81, 31.7], [2.21, 6.2, 29.7], [-2.98, 12.04, 27.72], [-1.04, 2.67, 37.69], [-1.13, 4.13, 35.69], [0.11, 3.4, 33.69], [-1.09, 2.62, 31.68], [-1.24, 4.0, 29.68], [-0.05, 3.25, 27.71], [-2.37, 4.85, 37.69], [-2.46, 6.31, 35.69], [-1.22, 5.58, 33.69], [-2.41, 4.8, 31.69], [-2.56, 6.2, 29.71], [-1.39, 5.45, 27.7], [-3.69, 7.04, 37.69], [-3.78, 8.49, 35.69], [-2.54, 7.77, 33.69], [-3.74, 6.99, 31.7], [-3.87, 8.39, 29.68], [-2.68, 7.56, 27.71], [1.34, 2.67, 37.69], [1.25, 4.13, 35.69], [-3.87, 9.95, 33.69], [1.29, 2.62, 31.68], [1.15, 4.01, 29.68], [-3.99, 9.81, 27.73]], "largest_force_eV_per_A": 0.06}, "notes_on_the_results": {"warnings": ["Alone, the slab of CoF₂ has states deep in its gap, as a face that isn't fully reconstructed does. Its bare levels, the dipole and the work may therefore be far from a real surface's, and so may the line-up where the crystals hardly bond.", "CoF₂'s d shells can be filled in several ways of nearly equal energy, and no lower one was sought, in the bulk or in a slab. Its gap and the work are less sure for that."]}, "run_times": ["structure search with the learned potential PET-MAD and D3 (180 atoms): 496 s on 16 vCPUs (AMD EPYC).", "r²SCAN+rVV10 potentials and edges of a bulk crystal in our DFT code (6 atoms): 6 s on 16 vCPUs (AMD EPYC).", "HSE06 band edges of a bulk crystal in our DFT code (6 atoms): 8 s on 16 vCPUs (AMD EPYC).", "r²SCAN+rVV10 relaxation of a slab in our DFT code, 3 runs (72 to 180 atoms): 91 to 4,280 s each on 16 vCPUs (AMD EPYC).", "r²SCAN+rVV10 single point of a slab in our DFT code (180 atoms): 1,289 s on 60 vCPUs (Intel Xeon).", "r²SCAN+rVV10 single point of a slab in our DFT code, 2 runs (72 to 108 atoms): 198 to 556 s each on 16 vCPUs (AMD EPYC, Intel Xeon)."]}